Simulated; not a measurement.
{"property": "local vibrational modes of a defect", "host": "crystalline InGaZnO₄, with Ga and Zn ordered in rows", "formula": "InGaZnO4", "defect": "N on a site of O paired with N on a site of O", "symbol": "N_O–N_O", "charge": "-1", "space_group_of_the_host": "P2/m", "series": ["Local modes of N on a site of O paired with another defect, in crystalline InGaZnO₄, with Ga and Zn ordered in rows", "Local modes of N_O–N_O in crystalline InGaZnO₄, with Ga and Zn ordered in rows, by charge", "Local modes of N_O–N_O(-1) across hosts"], "method": "Every value is calculated by DFT, and not measured, in the plane-wave PAW program VASP 6.6.1, and is in the meta-GGA r²SCAN unless it's under another method's name. The cell has 84 sites, on the lattice of r²SCAN in our DFT code, with one mean-value k-point, a cutoff of 500 eV and the PAW files Ga_d_GW, In_d, N_GW_new, O_GW_new and Zn_GW. Its charge has a uniform background, and its forces no correction for that. Each run began with a rough one in PBEsol, from neutral atoms, whose mismatch in charge can set off a BRMIX warning there. The form and spin that it starts from were the lowest at this charge in HSE06, in a search of many sites, shapes and spins in our DFT code, on an earlier build, in which this charge is stable for some Fermi levels. That leaves out states whose carrier spreads into the host's bands. Such a search misses a lower form in about 4% of cases. r²SCAN relaxed that start, and moved each light atom (N#1 and N#2) by ±0.02 Å along three axes. The other force constants began as the perfect supercell's in r²SCAN, with guessed springs for new bonds. Those that a local mode needs were then calculated, by further moves along it, until at least 95% of it lay along calculated moves. That analysis is by our own code. To compare methods, the screened hybrid HSE06 and the GGAs PBEsol and RPBE were each set to relax the defect in that cell, and to move it there along the highest of those modes, up to three (only the highest of a degenerate set), allowing for a small change in their shape. All keep that one lattice. Each method's own would change its values. There is no dispersion term, spin–orbit coupling, temperature or zero-point expansion of the lattice.", "lab_check": "For modes of heavier atoms, r²SCAN passed a check against 45 measured lines in semiconductors, with none in an oxide. It found no mode for one. Its harmonic values of the rest were 2.0% off on average and 9% at worst, and its changes between defects in one host were 8% off, with the right sign in 269 of the 270 that were over 3%. HSE06 was about 2% off, and PBEsol and RPBE 3 to 4% too low. Over both H and heavier atoms, 45 isotope shifts were 4.6% off. Most of the measured lines were read in abstracts, reviews and tables, and no mode in a gap of the host's bands was among them.", "known_error": "In 95 defects in oxides, nitrides and other crystals with wide gaps, a cell of about twice this size changed local modes by 0.5% on average and 2.6% at most, but for one that relaxed otherwise. A 2×2×2 k-mesh changed those of about 120 defects by 0.2% on average and 3% at most. Harder PAW files at 950 eV changed 115 defects' modes by 0.5% on average and 7% at most. Moving every atom changed three defects' by at most 0.2%. A mode near a band's edge can count as local in one cell and not in another, and one can be missed if it's weakly localised, above all in a gap, or if it lies mostly on a displaced neighbour. Under 1,000 cm⁻¹ HSE06's values, which come from its forces, are now and then rough. ", "definitions": "A local mode here lies outside the perfect crystal's phonon bands (over 1% above their top, or in a gap and 2.5% clear of them), and has at least 30% of its kinetic energy on the light atoms and their neighbours. The defect's other atoms may have modes of their own, which are given apart, and only where they were calculated and lie over 2% above the bands. The point group is that of the atoms within about 3 Å of the defect, to 0.05 Å. Modes that it makes degenerate are given as one, at their mean, since the cell's shape and its k-points can split them, and can lower the point group too. Wavenumbers are harmonic unless they're called anharmonic, and are for each element's commonest isotope. Whether a mode shows in infrared absorption or Raman scattering isn't calculated. A light atom's force constants and own wavenumbers are with every other atom held, along its three principal axes, and aren't lines of a spectrum. Its quartiles are those of the wavenumbers among which its kinetic energy along that axis is shared once all atoms move. Inside the host's bands these are rough, since they rest mostly on the perfect crystal's force constants, and are no sharp lines. A small v is a vacancy.", "notes": ["PBEsol has no values, as by our test it relaxed to another structure, or put the unpaired electrons elsewhere.", "RPBE has no values, as by our test it relaxed to another structure, or put the unpaired electrons elsewhere."], "structure_in_r²SCAN": {"shape": "One N lies on a 4-fold site of O, with 2 Ga at 1.87 Å and 2 Zn at 1.93 to 2.07 Å. One N lies on a 4-fold site of O, with 2 Ga at 1.91 to 1.93 Å and 2 Zn at 1.97 to 2.37 Å. Those two atoms are 3.32 Å apart.", "point_group": "C1", "atoms_Å": {"N#1": "0.000 0.000 0.000", "N#2": "1.633 -2.883 -0.148", "Ga#3": "-1.591 0.929 -0.324", "Ga#4": "0.016 -1.843 -0.342", "Ga#5": "1.664 -4.780 -0.382", "Zn#6": "1.643 0.923 -0.419", "Zn#7": "3.309 -1.881 -0.367", "Zn#8": "0.055 0.017 2.068", "Zn#9": "1.737 -2.845 2.220", "O#10": "0.026 -2.000 1.964", "O#11": "-1.718 0.971 1.953"}, "largest_force_left_eV/Å": 0.006}, "electrons_in_r²SCAN": {"net_spin_μB": 1, "moments_in_the_atoms'_spheres_μB": {"N#2": 0.56, "O#10": 0.05}, "least_gap_within_one_spin_at_the_k_point_eV": 0.72, "energies_of_other_net_spins_above_it_unrelaxed_eV": {"3 μB": 2.25}}, "top_of_the_host's_phonon_bands_in_r²SCAN": "697 cm⁻¹, from the force constants of a perfect cell of 168 sites. Those lack the long-range field of the longest longitudinal optical waves, which may lie higher, or in a gap. Without that field a gap among the optical bands can also close, and a mode in it then isn't listed.", "local_modes": [{"r²SCAN_wavenumber_cm⁻¹": 767, "degeneracy": 1, "lies": "10% above the host's phonon bands", "shares_of_its_kinetic_energy": {"N#1": 0.82, "Ga#3": 0.04, "Ga#4": 0.03}, "moves_for_a_longest_of_1": {"N#1": "0.56 -0.83 -0.01", "N#2": "-0.02 0.14 0.02", "Ga#3": "-0.08 0.05 -0.01", "Ga#4": "-0.01 0.08 0.01", "O#10": "0.07 0.06 -0.06", "O#11": "-0.11 -0.04 0.07"}, "changes_of_bonds_with_those_moves": {"N#1–Ga#3": 0.98, "N#1–Ga#4": -0.9, "N#2–Ga#5": 0.17}, "isotopes_in_r²SCAN": [{"change": "¹⁵N in place of ¹⁴N at N#1 and N#2", "wavenumber_cm⁻¹": 746, "shift_cm⁻¹": -21.3}], "by_method_cm⁻¹": {"r²SCAN": 767, "HSE06": 774}, "methods'_range_as_%_of_their_mean": 0.9}, {"r²SCAN_wavenumber_cm⁻¹": 709, "degeneracy": 1, "lies": "2% above the host's phonon bands, but so near them that the longest longitudinal optical waves, which the cell lacks, may reach it", "shares_of_its_kinetic_energy": {"N#1": 0.25, "O#11": 0.24, "N#2": 0.09, "O#10": 0.07}, "moves_for_a_longest_of_1": {"N#1": "-0.85 -0.52 -0.11", "N#2": "0.15 -0.56 -0.03", "Ga#3": "0.09 -0.01 0.01", "Ga#4": "0.00 0.11 0.01", "Ga#5": "-0.02 0.07 0.00", "Zn#6": "0.06 0.03 -0.01", "O#10": "-0.49 -0.12 0.00", "O#11": "-0.68 -0.62 0.00"}, "changes_of_bonds_with_those_moves": {"N#1–Ga#3": -0.57, "N#1–Ga#4": -0.63, "N#1–Zn#6": 1.01, "N#1–Zn#8": 0.13, "N#2–Ga#5": -0.64, "N#2–Ga#4": 0.48, "N#2–Zn#7": 0.16}, "isotopes_in_r²SCAN": [{"change": "¹⁵N in place of ¹⁴N at N#1 and N#2", "no_value": "It then mixes with other modes, or no longer counts as local."}, {"change": "¹⁸O in place of ¹⁶O at O#11", "no_value": "It then mixes with other modes, or no longer counts as local."}], "by_method_cm⁻¹": {"r²SCAN": 709, "HSE06": 716}, "methods'_range_as_%_of_their_mean": 1.0}], "light_atoms_in_r²SCAN": [{"atom": "N#1", "neighbours_Å": {"Ga#3": 1.871, "Ga#4": 1.874, "Zn#6": 1.93, "Zn#8": 2.068}, "principal_axes": [{"axis": "-0.56 0.83 0.01", "force_constant_eV/Å²": 26.9, "own_wavenumber_cm⁻¹": 723, "quartiles_cm⁻¹": [770, 770, 770]}, {"axis": "0.83 0.56 0.01", "force_constant_eV/Å²": 21.5, "own_wavenumber_cm⁻¹": 645, "quartiles_cm⁻¹": [680, 680, 690]}, {"axis": "0.00 -0.01 1.00", "force_constant_eV/Å²": 11.3, "own_wavenumber_cm⁻¹": 468, "quartiles_cm⁻¹": [390, 470, 550]}]}, {"atom": "N#2", "neighbours_Å": {"Ga#5": 1.911, "Ga#4": 1.933, "Zn#7": 1.965, "Zn#9": 2.37}, "principal_axes": [{"axis": "0.31 -0.95 -0.01", "force_constant_eV/Å²": 21.7, "own_wavenumber_cm⁻¹": 649, "quartiles_cm⁻¹": [660, 690, 690]}, {"axis": "-0.95 -0.31 -0.02", "force_constant_eV/Å²": 16.5, "own_wavenumber_cm⁻¹": 567, "quartiles_cm⁻¹": [550, 600, 610]}, {"axis": "-0.01 -0.02 1.00", "force_constant_eV/Å²": 6.74, "own_wavenumber_cm⁻¹": 362, "quartiles_cm⁻¹": [260, 360, 400]}]}], "bonds_by_method_Å": {"mean from N#1 to Ga#3 and Ga#4": {"r²SCAN": 1.872, "HSE06": 1.865}, "mean from N#2 to Ga#5 and Ga#4": {"r²SCAN": 1.922, "HSE06": 1.923}}, "host_crystal": {"primitive_cell_Å": ["6.6346 0.0248 0.0275", "-1.6479 2.8543 0.0000", "1.6985 0.9806 8.6074"], "supercell_matrices": {"84 sites": [[1, 2, -1], [0, -2, -1], [-1, 2, 0]]}}, "run_times": ["r²SCAN relaxation, force constants and local modes, in VASP, in the small cell (84 atoms): 9,746 s on 32 vCPUs (AMD EPYC).", "HSE06 relaxation and displacements, in VASP, in the small cell (84 atoms): 9,892 s on 32 vCPUs (Intel Xeon).", "PBEsol relaxation and displacements, in VASP, in the small cell (84 atoms): 2,362 s on 16 vCPUs (AMD EPYC).", "RPBE relaxation and displacements, in VASP, in the small cell (84 atoms): 2,780 s on 16 vCPUs (AMD EPYC).", "r²SCAN single point at another spin, in VASP, in the small cell (84 atoms): 368 s on 16 vCPUs (AMD EPYC)."]}